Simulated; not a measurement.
{"formula": "ZrIrIn", "space_group": "P-62m", "property": "Bader charges", "method": {"name": "r²SCAN, with Bader's analysis of the density", "program": "our DFT code", "known_error": "In our tests on over 100 crystals, our DFT code's and VASP's mean charges of an element differed by 0.01 e in the median, and by about 0.3 e at most, in perchlorates, where our DFT code's match a calculation with all the electrons."}, "notes": ["Sites are numbered by element in the order of the structure's list, and are given only where an element's atoms differ by 0.05 e or more.", "A Bader charge is not an oxidation state: in a salt it's usually smaller, and in an alloy it also counts how the atoms share the space.", "Our own script averages the atoms' charges, and gives any maximum of the density on a bond between two like atoms of a non-metal or metalloid to those atoms.", "Electrons between the atoms, as in an electride, count as an atom's unless the density has a maximum there.", "The values leave out spin–orbit coupling."], "caution": "The crystal's structure or ground state is in some doubt; see the notes after the results.", "values": {"mean_charges_e": {"Zr": 1.65, "Ir": -1.8, "In": 0.15}, "charges_of_unlike_sites_e": {"Ir1": -1.55, "Ir2": -1.92}, "mean_basin_volumes_Å3": {"Zr": 14.0, "Ir": 24.4, "In": 18.2}}, "structure": {"cell": {"a": 7.683, "c": 3.324}, "sites": [["Zr", "3f", 0.3903, 0, 0], ["Ir", "1a", 0, 0, 0], ["Ir", "2d", "1/3", "2/3", 0.5], ["In", "3g", 0.7216, 0, 0.5]], "relaxed_in": "r²SCAN", "starting_structure": "a guess, made by putting other elements into a known structure and scaling its cell"}, "ground_state": {"method": "r²SCAN", "program": "our DFT code", "energy_above_hull_meV_per_atom": 4, "magnetic_order": "ferromagnetic", "kind_of_order_is_decided_in_this_method": false}, "notes_on_the_results": {"notes": ["The remaining notes are on the crystal's structure and ground state.", "The crystal's relaxation moved far from the starting structure.", "The magnetic order is undecided, since the lowest states are too close to rank with confidence. DFT often gives a metal weak moments that the real one lacks, so this one's may not be real.", "Spin–orbit coupling takes the ground state's density of states at the Fermi level from 0.29 to 0.22 per eV per atom."]}, "run_times": {"this_property": ["Our DFT code, r²SCAN single point with Bader charges (9 atoms, 720 k-points, spin-polarised): 2.3 min on 4 vCPUs (Intel Xeon)."]}}